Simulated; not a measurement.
{"property": "binding of a point defect to a dislocation", "host": "Ag", "host_structure": "fcc", "dislocation": "1/2⟨110⟩ edge dislocation", "burgers_vector": "1/2⟨110⟩, 2.87 Å long", "line": "⟨112⟩", "glide_plane": "{111}", "defect": "interstitial He", "series": ["Interstitials at the 1/2⟨110⟩ edge dislocation in Ag, by defect", "Interstitial He at the dislocations of Ag, by dislocation", "Interstitial He at the 1/2⟨110⟩ edge dislocation in fcc elements, by host"], "definition": "The defect's energy in the perfect crystal less that at its best place found at the core, each over the same cell without it, so that a positive value means attraction. The defect is defined by the atoms added and removed, and may take any shape.", "cell": "A periodic cell of 744 atoms, 9.9 Å long along the line, has two straight dislocations of opposite sign. Each lies 25 Å from the nearest other, and the cell was strained to cancel its mean normal stresses across the line, which leaves shear stresses of up to 0.5 GPa. Like dislocations repeat every 45 Å on a glide plane, which makes a split or spread core narrower than a lone one. One dislocation takes the defect.", "method": "Plane-wave PAW DFT in our DFT code, at 0 K, with no vibrations or spin–orbit coupling. Every run has a cutoff of 330 eV (the middle of its fade, and below the program's default for many elements), with our DFT code's larger frozen core for Ag, and Gaussian smearing of 0.25 eV. PBEsol relaxed the structures, at its own lattice. The values in r²SCAN and RPBE are single points on those, scaled to each one's own volume. Each supercell's energy follows our DFT code's search for lower electronic states, magnetic ones included. The reference is a perfect supercell of 288 atoms with the same length along the line. Forces are under 0.02 eV/Å, with the atoms over 11 Å across the line from the defect held, on a 1×1×2 k-mesh that is shifted by a quarter step. Half-shifted meshes of 2×2×6 and 3×3×6 in the two cells, run from the same moments with no new search, change PBEsol's binding by +0.00 eV, which is added to each method's value. They also decide between places within 0.08 eV.", "search": "At the core the learned potential PET-MAD made 72 relaxations, from unlike hollows and other places and from random leaps. DFT relaxed 4 structures: the lowest of those. The perfect crystal was searched likewise, with 4 in DFT.", "known_errors": "This kind of calculation narrowly missed its check against measurements. r²SCAN gave 9 of 13 bindings within a factor of 1.5 (median error 18%), while H in Al, N in Fe, O in Ta and Ag in Al were 36 to 70% too weak. Differences between like cases had 13 of 16 signs right, but a median error of 53%, where 50% was allowed. That covers only the hosts Al, Fe, Ni, Cu, Ag, Ta and W. In a test with embedded-atom potentials, this cell bound a vacancy 16% more strongly in Al and 26% more strongly in Cu than a cell over twice as wide. In 5 DFT repeats, a line at least half as long again changed the binding by 0.015 eV (3%) on average. In 11 random cases, a search twice as wide and from another seed changed none by over 0.03 eV (3%). On nine bindings in Al, Cu, Mo and W, eight of them in smaller cells, r²SCAN in VASP differed by 0.012 eV (2%) on average, and by at most 0.035 eV (9%). On 27 in Al, Nb and Ta it differed by 0.029 eV (4%) on average, and most for Fe, whose moments differed too: by 0.12 eV (14%) in Ta, and by 0.23 eV in Nb, where our DFT code found no binding. In 58 tests of r²SCAN, PBEsol and RPBE on small cells, these settings gave forces within 0.5% of those at 600 eV with the default cores.", "binding_energy_eV": {"PBEsol": 0.77, "r²SCAN": 0.75, "RPBE": 0.74}, "agreement": "All find attraction. They span 0.03 eV, or 4% of their mean size.", "structures_in_PBEsol": {"about": "Of the main states. Atoms are given in Å from the guest, with z along the line, and at the core y normal to {111}. The crystal's nearest neighbours are 2.87 Å apart. An interstitial's clean site is the six nearest atoms of the clean cell. A Löwdin charge depends on its basis, and suits only a comparison of the two places.", "clean_core": {"atoms_unlike_the_crystal's_by_common_neighbour_analysis_in_4.96_ang_of_line": {"hcp": 12, "other": 9}}, "at_the_core": {"ang_from_the_core's_middle": 5.6, "side": "away from the extra half-plane (stretched)", "clean_site's_Voronoi_volume_percent_over_the_crystal's": 3.8, "nearest_atoms": "3 Ag at 2.12–2.58 Å", "host_atoms_that_moved_over_0.3_bonds": 0, "Lowdin_charge_e": 0.04, "moment_added_to_the_cell_muB": 0.0, "atoms": ["He 0.00 0.00 0.00", "Ag 1.27 -0.03 1.70", "Ag -1.21 0.00 -1.75", "Ag 0.94 2.33 -0.61", "Ag -2.45 0.09 1.02", "Ag 1.34 -2.40 -0.04", "Ag -1.43 -2.36 0.03", "Ag 2.54 0.00 -1.12", "Ag -0.61 2.28 1.84", "Ag -2.16 2.40 -0.65", "Ag -0.04 -2.40 2.46", "Ag -0.04 -2.40 -2.47", "Ag -0.83 0.03 3.56", "Ag 0.88 0.00 -3.65", "Ag 2.50 2.35 1.96", "Ag -0.64 2.33 -3.14", "Ag -3.95 0.18 -1.48", "Ag 4.06 0.01 1.36"]}, "in_the_perfect_crystal": {"nearest_atoms": "6 Ag at 2.23–2.24 Å", "host_atoms_that_moved_over_0.3_bonds": 0, "Lowdin_charge_e": 0.05, "moment_added_to_the_cell_muB": 0.0, "atoms": ["He 0.00 0.00 0.00", "Ag 0.01 -1.30 -1.81", "Ag 0.00 1.30 1.82", "Ag -1.58 1.30 -0.90", "Ag -1.58 -1.29 0.92", "Ag 1.59 1.29 -0.91", "Ag 1.59 -1.29 0.91", "Ag 0.00 1.17 -3.28", "Ag -2.85 -1.16 -1.63", "Ag 0.01 -1.16 3.29", "Ag -2.86 1.17 1.65", "Ag 0.00 -3.50 0.01", "Ag 2.86 -1.16 -1.64", "Ag 2.86 1.17 1.65", "Ag 0.00 3.51 0.00"]}}, "run_times": ["PBEsol relaxation of the host alone in the dipole's cell, with a search for lower electronic states, in our DFT code (744 atoms): 207 s on one H200.", "a search of a defect's sites and shapes, with the learned potential PET-MAD, 2 runs (288 to 744 atoms): 382 to 543 s each on 16 vCPUs (AMD EPYC).", "PBEsol relaxation of the defect in the dipole's cell, with a search for lower electronic states, in our DFT code, 4 runs (745 atoms): 208 to 222 s each on one H100.", "PBEsol single point of the host alone in the dipole's cell, on a finer mesh, in our DFT code (744 atoms): 96 s on one H200.", "PBEsol single point of the defect in the dipole's cell, on a finer mesh, in our DFT code (745 atoms): 201 s on one H100.", "r²SCAN single point of the defect in the dipole's cell, with a search for lower electronic states, in our DFT code (745 atoms): 305 s on one H100.", "r²SCAN single point of the host alone in the dipole's cell, with a search for lower electronic states, in our DFT code (744 atoms): 300 s on one H100.", "RPBE single point of the defect in the dipole's cell, with a search for lower electronic states, in our DFT code (745 atoms): 193 s on one H100.", "RPBE single point of the host alone in the dipole's cell, with a search for lower electronic states, in our DFT code (744 atoms): 197 s on one H200.", "PBEsol relaxation of the host alone in the perfect supercell, with a search for lower electronic states, in our DFT code (288 atoms): 394 s on 32 vCPUs (AMD EPYC).", "PBEsol relaxation of the defect in the perfect supercell, with a search for lower electronic states, in our DFT code, 4 runs (289 atoms): 30 to 32 s each on one H100.", "PBEsol single point of the host alone in the perfect supercell, on a finer mesh, in our DFT code (288 atoms): 27 s on one H200.", "PBEsol single point of the defect in the perfect supercell, on a finer mesh, in our DFT code (289 atoms): 27 s on one H100.", "r²SCAN single point of the defect in the perfect supercell, with a search for lower electronic states, in our DFT code (289 atoms): 41 s on one H100.", "r²SCAN single point of the host alone in the perfect supercell, with a search for lower electronic states, in our DFT code (288 atoms): 821 s on 32 vCPUs (AMD EPYC).", "RPBE single point of the defect in the perfect supercell, with a search for lower electronic states, in our DFT code (289 atoms): 27 s on one H100.", "RPBE single point of the host alone in the perfect supercell, with a search for lower electronic states, in our DFT code (288 atoms): 510 s on 32 vCPUs (AMD EPYC)."]}